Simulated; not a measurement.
{"subject": "Segregation of Al to the Σ9 (221)[1-10] symmetric tilt boundary of Ir (fcc)", "series": ["Guests at the Σ9 (221)[1-10] symmetric tilt boundary of Ir (fcc), in which the guest changes", "Al at the grain boundaries of Ir (fcc), in which the boundary changes", "Al at the Σ9 (221)[1-10] symmetric tilt boundary of fcc metals, in which the host changes"], "method": "Plane-wave PAW r²SCAN, at a cutoff of 570 eV, with no spin–orbit coupling, zero-point energy or entropy. The periodic cell has 152 sites and one guest for every 0.89 nm² of the boundary, 9.8 Å from its images. Its size is fixed, and its second boundary, whose atoms are held, is 12.5 Å away. The learned potential PET-MAD proposed forms at the boundary from 21 starts. r²SCAN relaxed 6 of those forms, mostly the likeliest to be lowest. The perfect crystal, in a cell of 108 sites, was searched likewise. The starts had the guest both on sites and in holes, and an atom that it replaces goes to the perfect crystal. A guest beside a vacancy wasn't tried, and a large one may lie lower there. Relaxations ran to 0.015 eV/Å, looser than the program's default, on 4 k-points with a Gaussian smearing of 0.25 eV. Each energy is a single point on 28 k-points, at a smearing of 0.15 eV, with a search for lower electronic states, extrapolated to no smearing. In those the program solves a few k-points and interpolates to the rest, which isn't its default, and the search's trials take a coarser mesh. The other cells' meshes are about as dense. The other methods are such single points on r²SCAN's lowest structures, scaled to their own volume of Ir: PBEsol (330 eV, lengths × 0.9959) and RPBE (330 eV, lengths × 1.011). Neighbours are an element's atoms up to 1.25 times as far as its nearest. A segregation energy is a form's energy less that of the guest's lowest form in the perfect crystal, so a negative one means that the boundary binds it. Whether the guest would dissolve or precipitate isn't tested.", "known_errors": "In our tests on 14 cases in metals, twice the area moved the lowest segregation energy by 0.04 eV on average (6% of the mean size, and at most 0.20 eV), and the change in the work of separation by 0.05 eV on average (5% of the mean size, and at most 0.39 eV). Harder searches on other potentials found a form over 0.05 eV lower, in the bulk or at the boundary, in none of 40 random cases, and on the faces in 1 of 40.", "lab_check": "This sort missed its lab check, of segregation energies in metals. Differences between guests' enthalpies in one metal were off by 0.43 eV, or 139% of their measured size. The median of three of our higher-energy boundaries stood for a polycrystal. Ours is the lowest site's energy at 0 K, while a measurement is made hot, and averages over many sites.", "clean_boundary": {"method": "r²SCAN", "crystal": "fcc", "sigma": 9, "disorientation_deg": 38.94, "energy_J_m2": 1.286, "excess_volume_A": 0.3, "work_of_separation_J_m2": 4.45, "roomiest_hole_radius_A": 2.12, "roomiest_hole_radius_in_the_bulk_A": 1.92, "repeat_in_coincidence_cells": 1, "found_by": "A search of 1,811 trials on interatomic potentials, ranked by the learned PET-MAD, varied the grains' slide, the boundary's number of atoms and its repeat, at the crystal's composition. r²SCAN relaxed the lowest candidates, and this is the lowest of those that ended soundly, or the simplest that ties with it."}, "in_the_perfect_crystal": [{"form": "in place of Ir", "r²SCAN": {"site_without_the_guest": {"neighbours": "12 Ir at a mean 2.72 Å", "Voronoi_volume_A3": 14.2}, "guest_to_neighbours_A": {"Ir": [2.71, 2.71, 2.71, 2.71, 2.71, 2.71, 2.71, 2.71, 2.71, 2.71, 2.71, 2.71]}, "guest_Voronoi_volume_A3": 14.1, "largest_move_of_the_host_A": 0.01, "guest_Bader_charge_e": 2.32}}], "at_the_boundary": [{"form": "in place of Ir, 3.7 Å from the plane", "such_places_per_nm2": 9.02, "r²SCAN": {"site_without_the_guest": {"neighbours": "12 Ir at a mean 2.72 Å", "Voronoi_volume_A3": 14.2}, "guest_to_neighbours_A": {"Ir": [2.62, 2.69, 2.69, 2.71, 2.71, 2.72, 2.72, 2.72, 2.73, 2.77, 2.78, 2.78]}, "guest_Voronoi_volume_A3": 14.2, "largest_move_of_the_host_A": 0.03, "guest_Bader_charge_e": 2.32, "segregation_energy_eV": -0.15}}, {"form": "in place of Ir, 1.2 Å from the plane (the roomiest site)", "such_places_per_nm2": 9.02, "r²SCAN": {"site_without_the_guest": {"neighbours": "10 Ir at a mean 2.68 Å", "Voronoi_volume_A3": 15.4}, "guest_to_neighbours_A": {"Ir": [2.53, 2.58, 2.58, 2.71, 2.71, 2.74, 2.75, 2.75, 2.81, 2.81]}, "guest_Voronoi_volume_A3": 15.5, "largest_move_of_the_host_A": 0.03, "guest_Bader_charge_e": 2.24, "segregation_energy_eV": -0.03}}, {"form": "in place of Ir, 3.0 Å from the plane (the tightest site)", "such_places_per_nm2": 9.02, "r²SCAN": {"site_without_the_guest": {"neighbours": "12 Ir at a mean 2.71 Å", "Voronoi_volume_A3": 14.0}, "guest_to_neighbours_A": {"Ir": [2.65, 2.66, 2.69, 2.69, 2.69, 2.69, 2.7, 2.7, 2.72, 2.72, 2.73, 2.73]}, "guest_Voronoi_volume_A3": 13.9, "largest_move_of_the_host_A": 0.03, "guest_Bader_charge_e": 2.32, "segregation_energy_eV": 0.05}}, {"form": "in place of Ir, 1.7 Å from the plane", "such_places_per_nm2": 9.02, "r²SCAN": {"site_without_the_guest": {"neighbours": "11 Ir at a mean 2.72 Å", "Voronoi_volume_A3": 15.1}, "guest_to_neighbours_A": {"Ir": [2.65, 2.65, 2.66, 2.66, 2.74, 2.74, 2.74, 2.77, 2.77, 2.81, 2.81]}, "guest_Voronoi_volume_A3": 15.2, "largest_move_of_the_host_A": 0.04, "guest_Bader_charge_e": 2.25, "segregation_energy_eV": 0.08}}, {"form": "in place of Ir, 2.4 Å from the plane", "such_places_per_nm2": 9.02, "r²SCAN": {"site_without_the_guest": {"neighbours": "11 Ir at a mean 2.71 Å", "Voronoi_volume_A3": 15.1}, "guest_to_neighbours_A": {"Ir": [2.65, 2.65, 2.66, 2.66, 2.74, 2.74, 2.75, 2.75, 2.76, 2.76, 2.83]}, "guest_Voronoi_volume_A3": 15.2, "largest_move_of_the_host_A": 0.04, "guest_Bader_charge_e": 2.26, "segregation_energy_eV": 0.08}}, {"form": "in place of Ir, 0.6 Å from the plane", "such_places_per_nm2": 9.02, "r²SCAN": {"site_without_the_guest": {"neighbours": "10 Ir at a mean 2.67 Å", "Voronoi_volume_A3": 14.9}, "guest_to_neighbours_A": {"Ir": [2.54, 2.62, 2.63, 2.64, 2.65, 2.65, 2.7, 2.7, 2.75, 2.75]}, "guest_Voronoi_volume_A3": 14.7, "largest_move_of_the_host_A": 0.05, "guest_Bader_charge_e": 2.24, "segregation_energy_eV": 0.21}}], "lowest_form": {"segregation_energy_eV": {"r²SCAN": -0.15, "PBEsol": -0.13, "RPBE": -0.13}, "agreement": "The methods agree on the sign. In r²SCAN, PBEsol and RPBE the boundary binds the guest. They span 0.02 eV, or 13% of the largest."}, "cohesion": {"method": "The cell is parted at the weakest cut that was found for the clean boundary (others may be as weak) by 13 Å of vacuum, with a dipole correction, and relaxed. The change in the work of separation is the guest's energy on the faces less that in its lowest form at the boundary (Rice and Wang's measure), so a positive one strengthens it and a negative one embrittles it. This is ideal brittle parting, with no plasticity, and it matters only as far as the guest gathers there. r²SCAN relaxed 5 of the potential's forms on the faces.", "lab_check": "This sort passed its lab check, of the sign of a guest's effect on cohesion in metals. Most of those measurements are loose, and the size of the change is unchecked.", "with_the_guest_in_its_lowest_form_on_or_just_under_either_face": {"form": "in place of Ir, in the outermost plane of a face", "r²SCAN": {"site_without_the_guest": {"neighbours": "7 Ir at a mean 2.65 Å"}, "guest_to_neighbours_A": {"Ir": [2.6, 2.64, 2.65, 2.66, 2.66, 2.74, 2.74]}, "largest_move_of_the_host_A": 0.05, "guest_Bader_charge_e": 1.86, "change_in_work_function_eV": -0.09, "segregation_energy_eV": -0.79}, "change_in_work_of_separation_eV_per_guest": {"r²SCAN": -0.64, "PBEsol": -0.79, "RPBE": -0.51}, "at_this_coverage": {"r²SCAN": {"J_m2": -0.12, "percent_of_the_clean_work": -2.6}}, "agreement": "The methods agree on the sign. In r²SCAN, PBEsol and RPBE it lowers the work of separation of the boundary. They span 0.28 eV, or 35% of the largest."}, "with_the_guest_left_where_that_cut_finds_it": "That cut misses the guest, which stays 3.1 Å under a face."}, "structure": {"about": "The lowest form at the boundary, relaxed in r²SCAN, in Å, from the guest outwards. The boundary is normal to z.", "cell": [[5.438, 8.156, 0.0], [-5.438, 8.156, 0.0], [0.0, 0.0, 24.958]], "atoms": "Al 0.00 0.00 0.00; Ir 0.00 0.96 2.43; Ir -1.35 -2.21 -0.70; Ir 1.35 -2.22 -0.70; Ir 1.36 -1.39 1.89; Ir -1.36 -1.39 1.89; Ir 1.36 2.29 0.54; Ir -1.36 2.29 0.54; Ir 2.72 0.02 -0.07; Ir -2.72 0.02 -0.07; Ir 0.00 -0.86 -2.63; Ir -1.36 1.38 -1.99; Ir 1.36 1.38 -1.99; Ir 2.71 0.97 2.43; Ir -2.71 0.97 2.43; Ir 0.00 -3.58 1.19; Ir 2.71 -0.87 -2.63; Ir -2.71 -0.87 -2.63; Ir 0.00 3.65 -1.37; Ir 0.00 -0.92 4.14; Ir 1.35 3.15 3.06; Ir -1.36 3.15 3.06; Ir 2.72 -3.59 1.20; Ir -2.72 -3.59 1.20; Ir 0.00 -4.50 -1.37; Ir 4.08 -1.38 1.89; Ir -4.08 -1.38 1.89; Ir 1.35 -3.11 -3.27; Ir -1.36 -3.11 -3.27; Ir 0.00 4.56 1.19; Ir 4.07 1.37 -2.00; Ir -4.08 1.37 -2.00; Ir 2.71 3.64 -1.38; Ir -2.72 3.64 -1.38; Ir 0.00 2.75 -3.90; Ir 1.36 0.49 -4.57; Ir -1.36 0.49 -4.57; Ir 2.72 -0.91 4.15; Ir -2.72 -0.91 4.15; Ir 0.00 -1.77 -5.20; Ir 2.72 2.76 -3.91; Ir -2.73 2.76 -3.91; Ir 1.36 -3.10 4.76; Ir -1.36 -3.10 4.76; Ir 0.00 2.73 5.33; Ir 1.36 -5.01 3.06; Ir -1.36 -5.01 3.06; Ir 1.36 -5.85 0.54; Ir -1.37 -5.85 0.54; Ir 1.36 5.92 -0.70; Ir -1.37 5.92 -0.70; Ir 2.72 -1.77 -5.20; Ir -2.72 -1.77 -5.20; Ir 4.08 0.49 -4.57; Ir -4.08 0.49 -4.57; Ir 1.36 5.04 -3.27; Ir -1.36 5.04 -3.27; Ir 1.36 0.50 6.01; Ir -1.36 0.50 6.01; Ir 2.71 2.72 5.32; Ir -2.72 2.72 5.32; Ir 0.00 -5.40 -3.90; Ir 0.00 1.85 -6.47; Ir 0.00 -1.77 6.65; Ir 1.36 5.06 4.76; Ir -1.36 5.06 4.76; Ir -1.37 -4.05 -5.81; Ir 1.37 -4.05 -5.82; Ir 1.36 4.12 -5.82; Ir -1.36 4.12 -5.82; Ir 2.72 1.85 -6.48; Ir -2.72 1.85 -6.48; Ir 4.07 0.50 6.01; Ir -4.08 0.50 6.01; Ir 1.36 -0.37 -7.15; Ir -1.36 -0.37 -7.15; Ir 2.72 -1.77 6.66; Ir -2.72 -1.77 6.66; Ir 0.00 -7.19 2.43; Ir 0.00 -5.43 5.32; Ir 0.00 7.28 -2.63; Ir 0.00 1.86 7.91; Ir 0.00 -8.13 -0.07; Ir 0.00 -2.71 -7.71; Ir 0.00 6.39 -5.20; Ir 4.08 -0.37 -7.15; Ir -4.08 -0.37 -7.15; Ir 0.00 7.24 4.15; Ir 1.36 -4.04 7.28; Ir -1.36 -4.04 7.28; Ir 1.36 4.12 7.28; Ir -1.36 4.12 7.28; Ir 2.72 1.86 7.91; Ir -2.72 1.86 7.91; Ir 2.72 -2.71 -7.71; Ir -2.72 -2.71 -7.71; Ir 1.36 -0.41 8.58; Ir -1.36 -0.41 8.58; Ir 0.00 -6.31 -6.47; Ir 1.36 3.27 -8.33; Ir -1.36 3.27 -8.33; Ir 0.00 6.39 6.66; Ir 0.00 5.45 -7.71; Ir 0.00 -0.81 -9.42; Ir 4.08 -0.41 8.58; Ir -4.08 -0.41 8.58; Ir 0.00 -2.69 9.20; Ir 1.36 -4.89 -8.33; Ir -1.36 -4.89 -8.33; Ir 2.72 -0.81 -9.42; Ir -2.72 -0.81 -9.42; Ir 2.72 -2.70 9.21; Ir -2.72 -2.70 9.21; Ir 0.00 -6.30 7.91; Ir 1.36 1.37 -10.04; Ir -1.36 1.37 -10.04; Ir 1.36 3.22 9.84; Ir -1.36 3.22 9.84; Ir 0.00 0.97 10.48; Ir 0.00 5.46 9.21; Ir 2.72 0.97 10.48; Ir -2.72 0.97 10.48; Ir 4.08 1.37 -10.04; Ir -4.08 1.37 -10.04; Ir 1.36 -4.94 9.84; Ir -1.36 -4.94 9.84; Ir 0.00 3.71 -10.60; Ir 1.36 -1.32 11.11; Ir -1.36 -1.32 11.11; Ir 0.00 -4.45 -10.60; Ir 2.72 3.71 -10.60; Ir -2.72 3.71 -10.60; Ir -1.36 -2.22 -11.28; Ir 1.36 -2.22 -11.28; Ir 4.08 -1.32 11.11; Ir -4.08 -1.32 11.11; Ir 0.00 0.04 -11.93; Ir 0.00 7.35 -9.42; Ir -2.72 0.04 -11.93; Ir 2.72 0.04 -11.93; Ir 0.00 -3.58 11.78; Ir 2.72 -3.58 11.78; Ir -2.72 -3.58 11.78; Ir 0.00 4.57 11.78; Ir 1.36 2.32 12.40; Ir -1.36 2.32 12.40; Ir 0.00 -7.19 10.48; Ir -1.36 5.93 -11.28; Ir 1.36 5.93 -11.28; Ir 1.36 -5.84 12.40; Ir -1.36 -5.84 12.40; Ir 0.00 -8.12 -11.93"}, "run_times": ["relaxations with the learned potential PET-MAD, which propose the guest's sites, 3 runs (108 to 152 atoms): 101 to 133 s each on 16 vCPUs (Intel Xeon).", "r²SCAN relaxation, 3 runs (108 to 109 atoms): 135 to 451 s each on 8 vCPUs (AMD EPYC).", "r²SCAN single point, with a search for lower electronic states, in the DFT code, 9 runs (108 to 152 atoms): 302 to 2,350 s each on 16 vCPUs (AMD EPYC, Intel Xeon, Intel Xeon 6975P-C, Intel Xeon Platinum 8488C).", "PBEsol stresses of the perfect crystal, for its lattice, in the DFT code (1 atoms): 5 s on 16 vCPUs (AMD EPYC).", "PBEsol single point, with a search for lower electronic states, in the DFT code, 2 runs (108 atoms): 139 to 180 s each on 8 vCPUs (AMD EPYC).", "RPBE stresses of the perfect crystal, for its lattice, in the DFT code (1 atoms): 5 s on 16 vCPUs (AMD EPYC).", "RPBE single point, with a search for lower electronic states, in the DFT code, 2 runs (108 atoms): 145 to 211 s each on 8 vCPUs (AMD EPYC).", "r²SCAN relaxation, 2 runs (152 atoms): 17 to 19 s each on one H200.", "r²SCAN relaxation, 13 runs (152 to 153 atoms): 266 to 3,766 s each on 16 vCPUs (AMD EPYC, AMD EPYC 9755, AMD EPYC 9R45, Intel Xeon, Intel Xeon 6975P-C).", "PBEsol single point, with a search for lower electronic states, in the DFT code (152 atoms): 708 s on 16 vCPUs (Intel Xeon).", "PBEsol single point, with a search for lower electronic states, in the DFT code, 2 runs (152 atoms): 29 to 31 s each on one H200.", "RPBE single point, with a search for lower electronic states, in the DFT code (152 atoms): 668 s on 16 vCPUs (AMD EPYC).", "RPBE single point, with a search for lower electronic states, in the DFT code, 2 runs (152 atoms): 24 to 31 s each on one H200.", "r²SCAN single point, with a search for lower electronic states, in the DFT code (152 atoms): 83 s on one H200.", "r²SCAN single point, with a search for lower electronic states, in the DFT code, 2 runs (152 atoms): 87 to 88 s each on one H100.", "PBEsol single point, with a search for lower electronic states, in the DFT code, 2 runs (152 atoms): 29 to 39 s each on one H100.", "RPBE single point, with a search for lower electronic states, in the DFT code, 2 runs (152 atoms): 31 to 36 s each on one H100."]}